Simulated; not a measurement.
{"property": "how strain changes a point defect's energies", "host": "wurtzite GaN", "formula": "GaN", "defect": "Ge on a site of Ga paired with an interstitial F", "symbol": "Ge_Ga–F_i", "method": "Plane-wave PAW DFT, in a supercell of 156 sites with one k-point away from Γ, Gaussian smearing of 0.01 eV and no symmetry, at 0 K and without vibrations, dispersion or spin–orbit coupling. Each charge starts from its own lowest site, structure and spin, which a search of many sites, rebonded shapes and random moves had found in r²SCAN and HSE06, without strain and with an older build. HSE06 relaxed the atoms to 0.005 eV/Å without strain, and to 0.01 at each strain of the series. DD-r²SCAN and r²SCAN each moved the atoms again, without strain. Each method has its own lattice and elastic constants, and its cutoff's middle is 510 eV in HSE06, 570 eV in DD-r²SCAN and 570 eV in r²SCAN. DD-r²SCAN is a dielectric-dependent global hybrid on r²SCAN, whose 18.4% of exact exchange is the inverse of r²SCAN's optical permittivity. G₀W₀ gives only the slope of the host's gap, on r²SCAN's orbitals and lattice and among 6×6×2 k-points, and warned that its gap or screening isn't converged. Each relaxed cell was searched for lower electronic states. A strained one starts from the unstrained structure and magnetic order, so another form may come lower under strain. Dipoles come from the stress less the perfect supercell's, averaged over the defect's own symmetry. Charged formation energies have Kumagai and Oba's correction, with r²SCAN's static permittivity and its slope in the strain. Their dipoles take the band edge's own slope, in place of the program's estimated offset.", "known_error": "Against measurements, and as a share of their mean size, HSE06 missed the volumes of 12 dopants in Si, Ge, GaAs and diamond by 20% on average, the pressure shifts of 16 levels in Si, Ge, GaAs and InP by 19%, and the traceless dipoles of 6 defects in Si and diamond by 26%, with every clear sign right. Most of those levels' shifts are largely the band's own. No other host was checked, and so no oxide or nitride.", "definitions": "Strain and stress are positive in tension. The conventional cell's a lies along x and its b in the plane of x and y, and tensors are listed as xx, yy, zz, yz, xz and xy. The elastic dipole is minus the formation energy's slope in the strain, with the atoms' chemical potentials fixed. The relaxation volume is that energy's slope in the pressure, where 1 Å³ is 6.24 meV/GPa. It's the crystal's change of volume at a fixed number of sites. An atom's listed neighbours are only its nearest, and may leave out bonds that are over about a tenth longer. A charged defect's values depend on where its electrons go, and have the Fermi level tied to the valence band's top unless they name the conduction band. Where a strain splits either edge, dipoles and slopes take its mean, while the series takes the highest valence state and the lowest conduction one. Under biaxial strain the crystal is a film on the named plane with a free face, and under uniaxial stress a bar along the named direction with free sides, both by linear elasticity. Slopes are for the printed orientation under each equivalent plane or direction. The series takes at each sign the one that lowers the energy most, as if the defect could turn. Each charge is oriented and turned by itself, so the difference of two charges' printed slopes needn't be a level's. The values hold only for the printed form and its copies under the host's symmetry. Any form on an unlike site or along an unlike bond (basal instead of along c, or the reverse) wasn't strained, though it can lie close in energy and have slopes of the other sign.", "notes": ["At the charge +2: In the search this pair lay above its separated parts at every Fermi level, so it isn't bound, and would last only while they can't move."], "host_crystal": {"space_group": "P6_3mc", "a_b_c_Å": {"HSE06": [3.185, 3.185, 5.178], "DD-r²SCAN": [3.171, 3.171, 5.157], "r²SCAN": [3.184, 3.184, 5.184]}, "volume_per_atom_Å3": {"HSE06": 11.37, "DD-r²SCAN": 11.23, "r²SCAN": 11.38}, "bulk_modulus_GPa": {"HSE06": 199, "DD-r²SCAN": 209, "r²SCAN": 196}, "elastic_constants_in_HSE06_GPa": {"C11": 368, "C12": 134, "C13": 96, "C33": 402, "C44": 101, "C66": 117}, "band_gap_eV": {"HSE06": 3.22, "DD-r²SCAN": 3.81, "r²SCAN": 2.37}, "gap_under_pressure_meV_per_GPa": {"HSE06": 38.6, "DD-r²SCAN": 37.6, "r²SCAN": 35.7, "G₀W₀": 46.2}, "dipole_to_add_per_unit_charge_for_the_conduction_band_in_HSE06_eV": [5.9, 5.9, 11.2, 0.0, 0.0, 0.0]}, "states": [{"charge": 2, "net_spin_μB": 0, "structure_in_HSE06": {"point_group_within_0.1_Å": "1", "in_words": "One F lies between the sites, with 1 N at 1.45 Å and 1 Ga at 1.96 Å. One Ge has 4 N at 1.85 to 1.90 Å, and lies 0.18 Å from a site of Ga, which in the perfect crystal has 4 neighbours at a mean 1.95 Å. One N has 1 F at 1.45 Å, 1 Ge at 1.90 Å and 2 Ga at 2.01 to 2.10 Å, and lies 0.53 Å from a site of N, which in the perfect crystal has 4 neighbours at a mean 1.95 Å. The host's other largest moves are Ga by 0.79 Å.", "nearest_atoms_Å": ["Ge -0.15 1.31 0.61", "N -0.16 -0.57 0.38", "F 0.31 -0.74 -0.99", "N -0.15 1.22 2.46", "N 1.38 2.06 -0.12", "N -1.67 2.07 -0.13", "Ga -0.15 -0.67 -2.89", "Ga -1.85 -1.63 0.58", "Ga 1.61 -1.67 0.68"]}, "Bader_charges_and_volumes_in_HSE06": "F -0.53 e and 9.6 Å³; Ge +2.12 e and 8.6 Å³; N -0.82 e and 10.9 Å³; the perfect host's Ga +1.69 e and 9.1 Å³; the perfect host's N -1.69 e and 13.7 Å³", "elastic_dipole_eV": {"HSE06": [11.8, 11.6, 19.7, 0.6, 0.8, -1.2], "DD-r²SCAN": [12.3, 11.9, 20.1, 0.7, 0.7, -1.2], "r²SCAN": [12.9, 12.4, 19.8, 0.6, 0.8, -1.2]}, "relaxation_volume_Å3": {"HSE06": 11.6, "DD-r²SCAN": 11.3, "r²SCAN": 12.3}, "relaxation_volume_with_the_Fermi_level_at_the_conduction_band_Å3": {"HSE06": 24.0, "DD-r²SCAN": 23.4, "r²SCAN": 23.7}, "slopes_of_the_formation_energy": {"meV_per_%_of_biaxial_strain": {"(0 0 1)": {"HSE06": -139, "DD-r²SCAN": -144, "r²SCAN": -159}}, "meV_per_%_of_strain_under_uniaxial_stress": {"[1 0 0]": {"HSE06": -49, "DD-r²SCAN": -51, "r²SCAN": -57}, "[1 1 0]": {"HSE06": -33, "DD-r²SCAN": -34, "r²SCAN": -38}, "[0 1 0]": {"HSE06": -60, "DD-r²SCAN": -61, "r²SCAN": -66}}}}, {"charge": 0, "net_spin_μB": 0, "structure_in_HSE06": {"point_group_within_0.1_Å": "m", "in_words": "One Ge has 4 N at 1.92 to 1.93 Å and 1 F at 1.94 Å, and lies on a site of Ga, which in the perfect crystal has 4 neighbours at a mean 1.95 Å. One F lies between the sites, with 1 Ge at 1.94 Å, 2 Ga at 1.99 Å and 3 N at 2.27 to 2.31 Å.", "nearest_atoms_Å": ["Ge 0.00 -0.90 -0.38", "F 0.00 0.90 0.38", "N 1.60 -0.10 -1.08", "N 0.00 -2.71 -1.01", "N -1.60 -0.10 -1.08", "N 0.00 -1.05 1.55", "Ga -1.58 1.84 -0.38", "Ga 1.58 1.84 -0.38", "N -1.68 1.88 1.62", "N 1.68 1.88 1.62"]}, "Bader_charges_and_volumes_in_HSE06": "Ge +2.18 e and 8.0 Å³; F -0.86 e and 7.9 Å³", "elastic_dipole_eV": {"HSE06": [8.0, 8.5, 7.8, 0.1, 0.0, 0.0], "DD-r²SCAN": [8.2, 8.7, 8.2, 0.1, 0.0, 0.0], "r²SCAN": [8.3, 8.8, 8.2, 0.1, 0.0, 0.0]}, "relaxation_volume_Å3": {"HSE06": 6.5, "DD-r²SCAN": 6.4, "r²SCAN": 6.9}, "slopes_of_the_formation_energy": {"meV_per_%_of_biaxial_strain": {"(0 0 1)": {"HSE06": -127, "DD-r²SCAN": -129, "r²SCAN": -132}}, "meV_per_%_of_strain_under_uniaxial_stress": {"[1 0 0]": {"HSE06": -40, "DD-r²SCAN": -40, "r²SCAN": -41}, "[1 1 0], [0 1 0]": {"HSE06": -45, "DD-r²SCAN": -45, "r²SCAN": -46}}}}], "levels": [{"transition": "(+2/0)", "notes": ["In r²SCAN it lies outside the gap."], "above_the_valence_band_eV": {"HSE06": 0.22, "DD-r²SCAN": 0.32, "r²SCAN": -0.4}, "growth_of_its_distance_from_the_valence_band_meV_per_GPa": {"HSE06": -16, "DD-r²SCAN": -15, "r²SCAN": -17}, "growth_of_its_distance_from_the_conduction_band_meV_per_GPa": {"HSE06": 54, "DD-r²SCAN": 53, "r²SCAN": 53}}], "agreement_of_the_methods": "Each of the defect's volumes and slopes has 3 methods. Of the 12 that aren't close to zero, they agree on every sign, and their range is a median 7% of the largest size. They agree on the order of the charges' volumes.", "series_in_HSE06": {"hydrostatic_pressure": {"volume_change_%": [-1.5, 0.0, 1.5], "pressure_GPa": [3.09, 0.0, -2.88], "band_gap_eV": [3.341, 3.225, 3.11], "charge_+2": {"change_in_formation_energy_meV": [218, 0, -211], "the_same_at_the_conduction_band_meV": [450, 0, -441], "mean_distance_from_F_to_its_1_nearest_N_Å": [1.449, 1.453, 1.456], "mean_distance_from_Ge_to_its_4_nearest_N_Å": [1.858, 1.865, 1.873]}, "charge_0": {"change_in_formation_energy_meV": [124, 0, -118], "mean_distance_from_Ge_to_its_4_nearest_N_Å": [1.914, 1.922, 1.931], "mean_distance_from_F_to_its_1_nearest_Ge_Å": [1.937, 1.943, 1.949]}, "(+2/0)_above_the_valence_band_eV": [0.17, 0.217, 0.263]}, "biaxial_strain_on_(0 0 1)": {"strain_%": [-2.0, -1.0, 0.0, 1.0, 2.0], "stress_GPa": [-9.77, -4.71, 0.0, 4.37, 8.4], "volume_change_per_unit_strain": 1.52, "band_gap_eV": [3.321, 3.282, 3.225, 3.094, 2.944], "rise_of_the_valence_top_beyond_its_mean_slope_meV": [15, 4, 0, 62, 137], "charge_+2": {"change_in_formation_energy_meV": [292, 143, 0, -22, -33], "the_same_at_the_conduction_band_meV": [484, 257, 0, -284, -595], "mean_distance_from_F_to_its_1_nearest_N_Å": [1.445, 1.449, 1.453, 1.457, 1.464], "mean_distance_from_Ge_to_its_4_nearest_N_Å": [1.85, 1.858, 1.865, 1.872, 1.879]}, "charge_0": {"change_in_formation_energy_meV": [266, 130, 0, -124, -243], "mean_distance_from_Ge_to_its_4_nearest_N_Å": [1.907, 1.915, 1.922, 1.93, 1.938], "mean_distance_from_F_to_its_1_nearest_Ge_Å": [1.919, 1.931, 1.943, 1.955, 1.968]}, "(+2/0)_above_the_valence_band_eV": [0.204, 0.21, 0.217, 0.166, 0.112]}, "uniaxial_stress_along_[1 0 0]_unless_another_is_named": {"strain_%": [-1.0, 0.0, 1.0], "stress_GPa": [-3.15, 0.0, 3.02], "volume_change_per_unit_strain": 0.52, "band_gap_eV": [3.206, 3.225, 3.166], "rise_of_the_valence_top_beyond_its_mean_slope_meV": [39, 0, 36], "charge_+2": {"direction": ["[1 1 0]", null, "[0 1 0]"], "change_in_formation_energy_meV": [111, 0, 9], "the_same_at_the_conduction_band_meV": [73, 0, -109], "mean_distance_from_F_to_its_1_nearest_N_Å": [1.452, 1.453, 1.455], "mean_distance_from_Ge_to_its_4_nearest_N_Å": [1.863, 1.865, 1.867]}, "charge_0": {"direction": ["[1 0 0]", null, "[1 1 0]"], "change_in_formation_energy_meV": [41, 0, -43], "mean_distance_from_Ge_to_its_4_nearest_N_Å": [1.919, 1.922, 1.925], "mean_distance_from_F_to_its_1_nearest_Ge_Å": [1.944, 1.943, 1.951]}, "(+2/0)_above_the_valence_band_eV": [0.182, 0.217, 0.191]}}, "run_times": ["HSE06 relaxation and search for lower states of the perfect supercell, in the DFT code (156 atoms): 30 s on one H200.", "HSE06 relaxation and search for lower states, in the DFT code, 2 runs (157 atoms): 30 to 42 s each on one H100.", "HSE06 relaxations and searches for lower states under strain of the perfect supercell, in the DFT code, 4 runs (156 atoms): 46 to 88 s each on one H200.", "HSE06 relaxations and searches for lower states under strain of the perfect supercell, in the DFT code (156 atoms): 52 s on one H100.", "HSE06 relaxations and searches for lower states under strain, in the DFT code, 2 runs (157 atoms): 184 to 213 s each on one H100.", "DD-r²SCAN relaxation and search for lower states of the perfect supercell, in the DFT code (156 atoms): 40 s on one H200.", "DD-r²SCAN relaxation and search for lower states, in the DFT code, 2 runs (157 atoms): 44 to 51 s each on one H100.", "r²SCAN relaxation and search for lower states of the perfect supercell, in the DFT code (156 atoms): 181 s on 8 vCPUs (AMD EPYC).", "r²SCAN relaxation and search for lower states, in the DFT code, 2 runs (157 atoms): 150 to 597 s each on 8 vCPUs (AMD EPYC 9755, Intel Xeon)."]}